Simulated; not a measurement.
{"property": "nucleation of a metal on a surface: a small cluster, flat against heaped", "metal": "Pt", "atoms": 3, "substrate": "bare α-Al₂O₃(0001)", "series": ["Pt clusters on bare α-Al₂O₃(0001), by the number of atoms", "Clusters of 3 atoms on bare α-Al₂O₃(0001), by the metal", "Clusters of 3 Pt atoms, by the substrate"], "slab": "The slab was cut from the bulk crystal, with 4 Al–O₃–Al layers, of which the lowest is held. Its back is bare and relaxed. Its cell has 140 atoms.", "method": "Plane-wave PAW DFT, with a dipole correction, a 2×2 k-mesh and 0.03 eV of Gaussian smearing, from which the energies are extrapolated to none. r²SCAN+rVV10 (cutoff 570 eV) chose the structures. PBEsol (510 eV) and rev-vdW-DF2 (510 eV) relaxed those again wherever they give a value, with no wider search. All are on r²SCAN+rVV10's lattice. In the DFT code each final energy had a search for lower electronic states with collinear spins, which doesn't try every magnetic order. There is no spin–orbit, zero-point or thermal term, and no vibrations were calculated. The free atom is in each method's lowest state, which needn't be the real atom's.", "search": "The learned potentials PET-MAD-S v1.6.0 and PET-OMat-S v1.0.0 (with D3) and a third one relaxed 390 random, grown and altered starts, and any that split or came within 4.3 Å of its periodic image was dropped. r²SCAN+rVV10 at 450 eV on a 1×1 k-mesh shifted off Γ began to relax 18 of their low structures, and went on with 7, of which 3 had the full settings. A potential also chose some of the relaxations' steps, but every structure here ends on DFT's own forces (at most 0.06 eV/Å, or 0.08 in the other relaxed methods).", "definitions": "A cluster is heaped if an atom sits on top of others, or stands over 1.2 Å above one and clearly further from the slab, so an upright one counts. Any other is called flat, and can be tilted, puckered or even three-dimensional. Either may be a saddle. One under which a bond of the slab has parted counts apart, as reacted. Reactions, alloying and defects weren't searched for. But for their difference, the energies are of the lower of flat and heaped, and a positive binding is a gain.", "known_errors": "This method missed our own marks against measurements. In r²SCAN+rVV10, dimers' binding on metals had a median error of 47% (0.09 eV; always guessing the measured median gives 34%), too strong in 6 of 14, with the right sign in 10 of 11 changes over 0.1 eV. Lone atoms' binding, nearly all on metals, had a median error of 26% (0.53 eV; always guessing the measured median gives 15%), too strong in 21 of 26, with the right sign in 48 of 62 changes over 0.1 eV. Whether the flat cluster of six is the lower gave the observed wetting in 50 of 59 pairs, and wrongly said 'wets' in 9 and 'does not wet' in 0, while guessing that metals alone are wetted gets 50. No nitride, silica or passivated face was among these. A search of twice the effort from another seed, on 25 random pairs of this sort, ended over 0.1 eV lower for 8 of 129 structures and as much higher for 1 (by at most 1.2 eV, or 11% of that one's binding against free atoms). It found 6 forms that the first hadn't, and missed 3. With a denser mesh (and a metal one layer thicker) or a wider sheet, the binding per atom of 12 clusters of four against free atoms moved by at most 0.09 eV (2%). Heaped less flat moved by at most 0.11 eV (10% of its mean size), but for one case whose new search missed the lowest heap, by 2.0 eV.", "doubts": ["Some of these results are doubtful; see the notes after them."], "note": "Its flat form's atoms differ in height by 1.5 Å, so that form isn't a level layer.", "energies_eV": {"heaped less flat, for the whole cluster (positive if flat is lower)": {"r²SCAN+rVV10": 0.42, "PBEsol": 0.29, "rev-vdW-DF2": 0.21}, "binding per atom, against lone adatoms": {"r²SCAN+rVV10": 1.43, "PBEsol": 1.53, "rev-vdW-DF2": 1.34}, "binding of the last atom, against a lone adatom": {"r²SCAN+rVV10": 2.32, "PBEsol": 2.57, "rev-vdW-DF2": 2.21}, "energy per atom over the bulk metal": {"r²SCAN+rVV10": 2.23, "PBEsol": 2.35, "rev-vdW-DF2": 2.13}, "binding per atom, against free atoms": {"r²SCAN+rVV10": 3.88, "PBEsol": 4.07, "rev-vdW-DF2": 3.77}}, "agreement_on_the_sign": {"heaped less flat, for the whole cluster (positive if flat is lower)": "all 3 methods agree", "binding per atom, against lone adatoms": "all 3 methods agree"}, "structures_in_r²SCAN+rVV10": {"surface_cell_ang": [[12.58, 0.0], [-6.29, 10.89]], "flat": {"shape": "planar", "raised_atoms": 0, "distances_between_neighbours_ang": [2.43, 2.46, 2.69], "each_atom's_nearest_in_the_slab_ang": ["O 2.10, O 2.13, O 2.22", "Al 2.56", "Al 2.48"], "heights_over_the_clean_slab's_highest_atom_but_H_ang": [1.33, 2.78, 2.81], "largest_move_of_a_slab_atom_but_H_ang": 0.61, "bader_charge_e": -0.47, "atoms'_Hirshfeld_moments_muB": [0.7, 0.5, 0.5], "moment_of_the_cell_muB": 2.0, "highest_filled_and_lowest_empty_level_on_the_mesh_from_the_vacuum_eV": [-5.48, -4.22], "binding_within_the_cluster_lifted_off_and_frozen_eV": 7.16, "binding_of_that_frozen_cluster_to_the_slab_eV": 4.48, "distance_to_its_periodic_image_ang": 10.0, "atoms_from_its_middle_ang": ["Pt -0.72 0.62 -0.98", "Pt -0.52 -1.32 0.47", "Pt 1.24 0.70 0.51"], "nearest_slab_atoms_ang": ["O -1.81 -0.31 -2.51", "O -0.92 2.10 -2.49", "O 0.74 0.20 -2.59", "Al 2.04 1.16 -1.80", "Al -1.48 -1.95 -1.81", "Al -0.63 0.65 -3.83", "O -0.02 -2.48 -2.54"]}, "heaped": {"shape": "planar", "raised_atoms": 1, "distances_between_neighbours_ang": [2.44, 2.45, 2.47], "each_atom's_nearest_in_the_slab_ang": ["Al 2.42, O 2.50", "Al 4.03", "O 2.08, O 2.32"], "heights_over_the_clean_slab's_highest_atom_but_H_ang": [2.26, 3.83, 1.54], "largest_move_of_a_slab_atom_but_H_ang": 0.36, "bader_charge_e": -0.37, "atoms'_Hirshfeld_moments_muB": [0.0, 0.0, 0.0], "moment_of_the_cell_muB": 0.0, "highest_filled_and_lowest_empty_level_on_the_mesh_from_the_vacuum_eV": [-5.04, -4.07], "binding_within_the_cluster_lifted_off_and_frozen_eV": 7.44, "binding_of_that_frozen_cluster_to_the_slab_eV": 3.77, "distance_to_its_periodic_image_ang": 10.6, "atoms_from_its_middle_ang": ["Pt -1.29 0.49 -0.28", "Pt 0.58 0.22 1.28", "Pt 0.71 -0.71 -1.00"], "nearest_slab_atoms_ang": ["O -0.03 -1.23 -2.87", "O 2.43 -0.81 -2.56", "Al -0.68 1.84 -2.18", "O -1.98 0.76 -2.67", "Al 0.20 -2.85 -2.20", "O 0.82 1.25 -2.81", "Al 1.06 -0.19 -4.01", "O 1.73 -3.42 -2.70"]}}, "lone_adatom": {"binding_against_the_free_atom_eV": {"r²SCAN+rVV10": 2.45, "PBEsol": 2.54, "rev-vdW-DF2": 2.43}, "in_r²SCAN+rVV10": {"each_atom's_nearest_in_the_slab_ang": ["O 1.99"], "heights_over_the_clean_slab's_highest_atom_but_H_ang": [1.84], "largest_move_of_a_slab_atom_but_H_ang": 0.41, "bader_charge_e": -0.26, "atoms'_Hirshfeld_moments_muB": [0.0], "moment_of_the_cell_muB": 0.0, "highest_filled_and_lowest_empty_level_on_the_mesh_from_the_vacuum_eV": [-5.08, -3.48]}}, "free_atom's_unpaired_electrons": {"r²SCAN+rVV10": 2.0, "PBEsol": 2.0, "rev-vdW-DF2": 2.0, "HSE06+D3(BJ)": 2.0}, "bulk_metal_cohesive_energy_eV": {"r²SCAN+rVV10": 6.11, "PBEsol": 6.41, "rev-vdW-DF2": 5.9}, "clean_slab_in_r²SCAN+rVV10": {"band_edges_from_the_vacuum_on_a_3x3_mesh_through_Gamma_eV": [-6.64, -1.28]}, "other_runs": "Those of the lone adatom, the clean slab and the other references are in this pair's record of two atoms, and each smaller cluster's in its own.", "notes_on_the_results": {"doubts": ["The program questioned the state or energy of the free atom in PBEsol (fractionally_occupied_shell) and the free atom in rev-vdW-DF2 (fractionally_occupied_shell)."]}, "run_times": ["relaxations with a learned potential, and not DFT, 4 runs (143 atoms): 2 to 14 s each on one shared H100.", "search for a cluster's structures on the learned potential PET-MAD-S v1.6.0 (143 atoms): 467 s on 8 vCPUs (AMD EPYC).", "search for a cluster's structures on the learned potential PET-OMat-S v1.0.0 (143 atoms): 1,062 s on 8 vCPUs (AMD EPYC).", "r²SCAN+rVV10 points of a first look at a cluster, in the DFT code, 13 runs (143 atoms): 75 to 275 s each on 8 vCPUs (AMD EPYC, AMD EPYC 9755, Intel Xeon).", "r²SCAN+rVV10 points of a first look at a cluster (first steps chosen on PET-MAD-S v1.6.0, corrected to them), in the DFT code, 2 runs (143 atoms): 132 to 177 s each on 8 vCPUs (AMD EPYC).", "r²SCAN+rVV10 points of a first look at a cluster (first steps chosen on PET-OMat-S v1.0.0, corrected to them), in the DFT code, 3 runs (143 atoms): 196 to 517 s each on 8 vCPUs (AMD EPYC, Intel Xeon).", "r²SCAN+rVV10 points that relax a cluster, in the DFT code, 5 runs (143 atoms): 50 to 127 s each on 8 vCPUs (AMD EPYC, Intel Xeon).", "r²SCAN+rVV10 points that relax a cluster (first steps chosen on PET-OMat-S v1.0.0, corrected to them), in the DFT code, 2 runs (143 atoms): 109 to 276 s each on 8 vCPUs (AMD EPYC).", "r²SCAN+rVV10 points that relax a cluster, with the search for lower states, in the DFT code, 3 runs (143 atoms): 758 to 1,149 s each on 16 vCPUs (Intel Xeon).", "PBEsol points that relax a cluster, with the search for lower states, in the DFT code, 2 runs (143 atoms): 740 to 1,855 s each on 16 vCPUs (Intel Xeon).", "rev-vdW-DF2 points that relax a cluster, with the search for lower states, in the DFT code, 2 runs (143 atoms): 425 to 605 s each on 16 vCPUs (AMD EPYC, AMD EPYC 9755).", "r²SCAN+rVV10 single points of a cluster lifted off its slab, with the search for lower states, in the DFT code, 2 runs (3 atoms): 188 to 373 s each on 8 vCPUs (AMD EPYC 9755)."]}